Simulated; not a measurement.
{"formula": "Sr10N5BrCl4", "space_group": "R-3m", "property": "band gap", "method": {"name": "HSE06, without phonons or spin–orbit coupling, but for the values that name the coupling", "program": "dft", "known_error": "In our tests on 150 semiconductors to which it gave 1 to 4 eV, HSE06 missed the measured gap by 0.3 eV on average, and was up to about 1 eV too narrow in ionic ones."}, "notes": ["Whether the gap is direct is left open, since the calculated cell is nearly 5 copies of a smaller one, whose bands it folds together."], "values": {"band_gap_eV": 2.93, "gap_type": null, "least_direct_gap_eV": null, "band_gap_with_spin_orbit_eV": 2.92}, "structure": {"cell": {"a": 3.897, "c": 106.387}, "sites": [["Sr", "6c", 0, 0, 0.0534], ["Sr", "6c", 0, 0, 0.1446], ["Sr", "6c", 0, 0, 0.2547], ["Sr", "6c", 0, 0, 0.3459], ["Sr", "6c", 0, 0, 0.4528], ["N", "3a", 0, 0, 0], ["N", "6c", 0, 0, 0.2013], ["N", "6c", 0, 0, 0.3994], ["Br", "3b", 0, 0, 0.5], ["Cl", "6c", 0, 0, 0.099], ["Cl", "6c", 0, 0, 0.3003]], "relaxed_in": "r²SCAN", "starting_structure": "a guess, made by putting other elements into another crystal's structure, and relaxing or resizing it with learned potentials"}, "ground_state": {"method": "r²SCAN", "program": "dft", "energy_above_hull_meV_per_atom": 0, "band_gap_eV": 2.22, "magnetic_order": "none"}, "notes_on_the_results": {"notes": ["The gap with spin–orbit coupling is HSE06's, less the 0.01 eV that the coupling takes from the gap in r²SCAN on this structure."]}, "run_times": {"this_property": ["HSE06 single point with band energies (20 atoms, 49 k-points, bands at 3 k-points): 31 s on 16 vCPUs (AMD EPYC).", "r²SCAN+SOC single point with band energies (20 atoms, 49 k-points, with a search for the band edges over many further k-points): 16 s on 16 vCPUs (AMD EPYC).", "Together these used 13 vCPU-minutes.", "Of these, the runs added for a study of the band edges with spin–orbit coupling (methods run: r²SCAN+SOC) used 4.3 vCPU-minutes.", "A calculation may also rest on runs that weren't added for it."]}}